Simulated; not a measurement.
{"property": "how strain changes a point defect's energies", "host": "rock-salt MgO", "formula": "MgO", "defect": "Sc on a site of Mg paired with a vacancy of O", "symbol": "Sc_Mg–v_O", "method": "Plane-wave PAW DFT, in a supercell of 160 sites with one k-point away from Γ, Gaussian smearing of 0.01 eV and no symmetry, at 0 K and without vibrations, dispersion or spin–orbit coupling. Each charge starts from its own lowest site, structure and spin, which a search of many sites, rebonded shapes and random moves had found in r²SCAN and HSE06, without strain and with an older build. HSE06 relaxed the atoms to 0.005 eV/Å without strain, and to 0.01 at each strain of the series. DD-r²SCAN and r²SCAN each moved the atoms again, without strain. Each method has its own lattice and elastic constants, and its cutoff's middle is 510 eV in HSE06, 570 eV in DD-r²SCAN and 570 eV in r²SCAN. DD-r²SCAN is a dielectric-dependent global hybrid on r²SCAN, whose 33.3% of exact exchange is the inverse of r²SCAN's optical permittivity. G₀W₀ gives only the slope of the host's gap, on r²SCAN's orbitals and lattice and among 6×6×6 k-points. Each relaxed cell was searched for lower electronic states, with an open shell's net spin held. A strained one starts from the unstrained structure and magnetic order, so another form may come lower under strain. Dipoles come from the stress less the perfect supercell's, averaged over the defect's own symmetry. Charged formation energies have Kumagai and Oba's correction, with r²SCAN's static permittivity and its slope in the strain. Their dipoles take the band edge's own slope, in place of the program's estimated offset.", "known_error": "Against measurements, and as a share of their mean size, HSE06 missed the volumes of 12 dopants in Si, Ge, GaAs and diamond by 20% on average, the pressure shifts of 16 levels in Si, Ge, GaAs and InP by 19%, and the traceless dipoles of 6 defects in Si and diamond by 26%, with every clear sign right. Most of those levels' shifts are largely the band's own. No other host was checked, and so no oxide or nitride.", "definitions": "Strain and stress are positive in tension. The conventional cell's a lies along x and its b in the plane of x and y, and tensors are listed as xx, yy, zz, yz, xz and xy. The elastic dipole is minus the formation energy's slope in the strain, with the atoms' chemical potentials fixed. The relaxation volume is that energy's slope in the pressure, where 1 Å³ is 6.24 meV/GPa. It's the crystal's change of volume at a fixed number of sites. An atom's listed neighbours are only its nearest, and may leave out bonds that are over about a tenth longer. So these volumes and the series leave out the new site that a vacancy's atom may take elsewhere, which its formation volume and enthalpy would include. A charged defect's values depend on where its electrons go, and have the Fermi level tied to the valence band's top unless they name the conduction band. Where a strain splits either edge, dipoles and slopes take its mean, while the series takes the highest valence state and the lowest conduction one. Under biaxial strain the crystal is a film on the named plane with a free face, and under uniaxial stress a bar along the named direction with free sides, both by linear elasticity. Slopes are for the printed orientation under each equivalent plane or direction. The series takes at each sign the one that lowers the energy most, as if the defect could turn. Each charge is oriented and turned by itself, so the difference of two charges' printed slopes needn't be a level's.", "notes": ["At the charge +2: In the search this pair lay above its separated parts at every Fermi level, so it isn't bound, and would last only while they can't move.", "By the search it can also take the charge +3, at which it wasn't strained.", "All the methods share a supercell and k-point that needn't have the host's symmetry. Where an unpaired electron has nearly equal orbitals to choose from, that can pick one or turn the dipole."], "host_crystal": {"space_group": "Fm-3m", "a_b_c_Å": {"HSE06": [4.202, 4.202, 4.202], "DD-r²SCAN": [4.166, 4.166, 4.166], "r²SCAN": [4.204, 4.204, 4.204]}, "volume_per_atom_Å3": {"HSE06": 9.27, "DD-r²SCAN": 9.04, "r²SCAN": 9.29}, "bulk_modulus_GPa": {"HSE06": 167, "DD-r²SCAN": 181, "r²SCAN": 167}, "elastic_constants_in_HSE06_GPa": {"C11": 306, "C12": 97, "C44": 155}, "band_gap_eV": {"HSE06": 6.55, "DD-r²SCAN": 8.94, "r²SCAN": 5.69}, "gap_under_pressure_meV_per_GPa": {"HSE06": 64.5, "DD-r²SCAN": 64.7, "r²SCAN": 61.2, "G₀W₀": 73.0}, "dipole_to_add_per_unit_charge_for_the_conduction_band_in_HSE06_eV": [10.8, 10.8, 10.8, 0.0, 0.0, 0.0]}, "states": [{"charge": 2, "net_spin_μB": 1, "structure_in_HSE06": {"point_group_within_0.04_Å": "4mm", "in_words": "One Sc has 5 O at 2.01 to 2.08 Å, and lies on a site of Mg, which in the perfect crystal has 6 neighbours at a mean 2.10 Å. A site of O, which in the perfect crystal has 6 neighbours at a mean 2.10 Å, is empty, with 1 Sc at 2.19 Å and 5 Mg at 2.23 Å from its middle. The largest moments, in μB, are 0.20 on Sc, 0.10 on Mg, 0.10 on Mg and 0.10 on Mg.", "nearest_atoms_Å": ["Sc 0.00 0.00 1.10", "O 0.00 0.00 3.10", "O 2.07 0.00 0.98", "O -2.07 0.00 0.98", "O 0.00 2.07 0.98", "O 0.00 -2.07 0.98", "Mg 2.23 0.00 -1.13", "Mg 0.00 0.00 -3.32", "Mg -2.23 0.00 -1.13", "Mg 0.00 2.23 -1.13", "Mg 0.00 -2.23 -1.13"]}, "elastic_dipole_eV": {"HSE06": [8.9, 8.9, 8.4, 0.0, 0.0, 0.0], "DD-r²SCAN": [9.7, 9.7, 8.9, 0.0, 0.0, 0.0], "r²SCAN": [9.3, 9.3, 8.7, 0.0, 0.0, 0.0]}, "relaxation_volume_Å3": {"HSE06": 8.4, "DD-r²SCAN": 8.4, "r²SCAN": 8.7}, "relaxation_volume_with_the_Fermi_level_at_the_conduction_band_Å3": {"HSE06": 29.1, "DD-r²SCAN": 29.1, "r²SCAN": 28.3}, "slopes_of_the_formation_energy": {"meV_per_%_of_biaxial_strain": {"(0 0 1)": {"HSE06": -125, "DD-r²SCAN": -141, "r²SCAN": -133}, "(0 1 0), (1 0 0)": {"HSE06": -116, "DD-r²SCAN": -128, "r²SCAN": -122}}, "meV_per_%_of_strain_under_uniaxial_stress": {"[1 1 0], [1 -1 0]": {"HSE06": -60, "DD-r²SCAN": -66, "r²SCAN": -63}, "[1 0 -1], [0 1 1], [1 0 1], [0 1 -1]": {"HSE06": -56, "DD-r²SCAN": -60, "r²SCAN": -58}}}}, {"charge": 1, "net_spin_μB": 0, "structure_in_HSE06": {"point_group_within_0.1_Å": "4mm", "in_words": "One Sc has 5 O at 2.09 Å and 8 Mg at 3.01 to 3.02 Å, and lies on a site of Mg, which in the perfect crystal has 6 neighbours at a mean 2.10 Å. A site of O, which in the perfect crystal has 6 neighbours at a mean 2.10 Å, is empty, with 1 Sc at 2.13 Å and 5 Mg at 2.14 to 2.15 Å from its middle.", "nearest_atoms_Å": ["Sc 0.00 1.06 0.00", "O 0.00 1.04 2.09", "O 0.00 1.04 -2.09", "O 2.09 1.04 0.00", "O -2.09 1.04 0.00", "O 0.00 3.15 0.00", "Mg 0.00 -3.20 0.00", "Mg -2.15 -1.10 0.00", "Mg 0.00 -1.10 -2.14", "Mg 0.00 -1.10 2.14", "Mg 2.14 -1.10 0.00", "Mg 0.00 3.18 2.14", "Mg 2.14 3.18 0.00", "Mg 0.00 3.18 -2.14", "Mg -2.14 3.18 0.00", "Mg -2.13 1.03 2.13", "Mg 2.13 1.03 2.13", "Mg -2.13 1.03 -2.13", "Mg 2.13 1.03 -2.13"]}, "Bader_charges_and_volumes_in_HSE06": "Sc +0.80 e and 18.2 Å³", "elastic_dipole_eV": {"HSE06": [6.2, 7.0, 6.2, 0.0, 0.0, 0.0], "DD-r²SCAN": [6.9, 7.4, 6.9, 0.0, 0.0, 0.0], "r²SCAN": [6.4, 7.1, 6.4, 0.0, 0.0, 0.0]}, "relaxation_volume_Å3": {"HSE06": 6.2, "DD-r²SCAN": 6.3, "r²SCAN": 6.4}, "relaxation_volume_with_the_Fermi_level_at_the_conduction_band_Å3": {"HSE06": 16.5, "DD-r²SCAN": 16.6, "r²SCAN": 16.2}, "slopes_of_the_formation_energy": {"meV_per_%_of_biaxial_strain": {"(0 0 1), (1 0 0)": {"HSE06": -92, "DD-r²SCAN": -102, "r²SCAN": -96}, "(0 1 0)": {"HSE06": -79, "DD-r²SCAN": -94, "r²SCAN": -84}}, "meV_per_%_of_strain_under_uniaxial_stress": {"[1 1 0], [1 -1 0], [0 1 1], [0 1 -1]": {"HSE06": -44, "DD-r²SCAN": -48, "r²SCAN": -46}, "[1 0 -1], [1 0 1]": {"HSE06": -38, "DD-r²SCAN": -44, "r²SCAN": -40}}}}, {"charge": 0, "net_spin_μB": 1, "structure_in_HSE06": {"point_group_within_0.04_Å": "mm2", "in_words": "One Sc has 5 O at 2.12 to 2.25 Å and 12 Mg at 2.93 to 3.06 Å, and lies on a site of Mg, which in the perfect crystal has 6 neighbours at a mean 2.10 Å. A site of O, which in the perfect crystal has 6 neighbours at a mean 2.10 Å, is empty, with 1 Sc at 1.99 Å and 5 Mg at 2.09 to 2.14 Å from its middle. The largest moments, in μB, are 0.64 on Sc.", "nearest_atoms_Å": ["Sc 0.00 0.99 0.00", "Mg 0.00 -3.09 0.00", "O 0.00 1.09 2.12", "O 0.00 1.09 -2.12", "Mg 0.00 -1.03 -2.13", "Mg 0.00 -1.03 2.13", "Mg -2.14 -1.00 0.00", "Mg 2.14 -1.00 0.00", "O 2.20 1.14 0.00", "O -2.20 1.14 0.00", "O 0.00 3.24 0.00", "Mg -2.14 1.10 2.11", "Mg 2.14 1.10 2.11", "Mg -2.14 1.10 -2.11", "Mg 2.14 1.10 -2.11", "Mg 2.11 3.21 0.00", "Mg -2.11 3.21 0.00", "Mg 0.00 3.22 2.10", "Mg 0.00 3.22 -2.10"]}, "elastic_dipole_eV": {"HSE06": [10.5, 6.5, 7.0, 0.0, 0.0, 0.0], "DD-r²SCAN": [11.4, 6.9, 7.8, 0.0, 0.0, 0.0], "r²SCAN": [10.7, 6.5, 7.0, 0.0, 0.0, 0.0]}, "relaxation_volume_Å3": {"HSE06": 7.7, "DD-r²SCAN": 7.7, "r²SCAN": 7.7}, "slopes_of_the_formation_energy": {"meV_per_%_of_biaxial_strain": {"(0 0 1)": {"HSE06": -125, "DD-r²SCAN": -136, "r²SCAN": -129}, "(0 1 0)": {"HSE06": -133, "DD-r²SCAN": -151, "r²SCAN": -137}, "(1 0 0)": {"HSE06": -68, "DD-r²SCAN": -78, "r²SCAN": -69}}, "meV_per_%_of_strain_under_uniaxial_stress": {"[1 1 0], [1 -1 0]": {"HSE06": -60, "DD-r²SCAN": -64, "r²SCAN": -61}, "[1 0 -1], [1 0 1]": {"HSE06": -64, "DD-r²SCAN": -71, "r²SCAN": -65}, "[0 1 1], [0 1 -1]": {"HSE06": -32, "DD-r²SCAN": -37, "r²SCAN": -33}}}}], "levels": [{"transition": "(+2/+1)", "above_the_valence_band_eV": {"HSE06": 3.17, "DD-r²SCAN": 4.35, "r²SCAN": 2.48}, "growth_of_its_distance_from_the_valence_band_meV_per_GPa": {"HSE06": -14, "DD-r²SCAN": -13, "r²SCAN": -15}, "growth_of_its_distance_from_the_conduction_band_meV_per_GPa": {"HSE06": 78, "DD-r²SCAN": 78, "r²SCAN": 76}}, {"transition": "(+1/0)", "above_the_valence_band_eV": {"HSE06": 5.71, "DD-r²SCAN": 6.85, "r²SCAN": 4.92}, "growth_of_its_distance_from_the_valence_band_meV_per_GPa": {"HSE06": 9, "DD-r²SCAN": 9, "r²SCAN": 8}, "growth_of_its_distance_from_the_conduction_band_meV_per_GPa": {"HSE06": 55, "DD-r²SCAN": 56, "r²SCAN": 53}}], "agreement_of_the_methods": "Each of the defect's volumes and slopes has 3 methods. Of the 23 that aren't close to zero, they agree on every sign, and their range is a median 9% of the largest size. They agree on the order of the charges' volumes.", "series_in_HSE06": {"hydrostatic_pressure": {"volume_change_%": [-1.5, 0.0, 1.5], "pressure_GPa": [2.59, 0.0, -2.42], "band_gap_eV": [6.718, 6.554, 6.395], "charge_+2": {"change_in_formation_energy_meV": [130, 0, -128], "the_same_at_the_conduction_band_meV": [457, 0, -447], "mean_distance_from_Sc_to_its_5_nearest_O_Å": [2.055, 2.062, 2.069], "mean_distance_from_an_empty_site_of_O_to_its_neighbours_Å": [2.21, 2.225, 2.24]}, "charge_+1": {"change_in_formation_energy_meV": [96, 0, -96], "the_same_at_the_conduction_band_meV": [260, 0, -255], "mean_distance_from_Sc_to_its_5_nearest_O_Å": [2.08, 2.087, 2.094], "mean_distance_from_an_empty_site_of_O_to_its_neighbours_Å": [2.127, 2.141, 2.155]}, "charge_0": {"change_in_formation_energy_meV": [120, 0, -120], "mean_distance_from_Sc_to_its_5_nearest_O_Å": [2.172, 2.182, 2.192], "mean_distance_from_an_empty_site_of_O_to_its_neighbours_Å": [2.092, 2.105, 2.119]}, "(+2/+1)_above_the_valence_band_eV": [3.135, 3.169, 3.202], "(+1/0)_above_the_valence_band_eV": [5.732, 5.709, 5.685]}, "biaxial_strain_on_(0 0 1)_unless_another_is_named": {"strain_%": [-2.0, -1.0, 0.0, 1.0, 2.0], "stress_GPa": [-7.76, -3.63, 0.0, 3.2, 6.02], "volume_change_per_unit_strain": 1.36, "band_gap_eV": [6.792, 6.671, 6.554, 6.392, 6.232], "rise_of_the_valence_top_beyond_its_mean_slope_meV": [51, 29, 0, 15, 28], "charge_+2": {"plane": ["(0 1 0)", "(0 1 0)", null, "(0 0 1)", "(0 0 1)"], "change_in_formation_energy_meV": [326, 170, 0, -94, -191], "the_same_at_the_conduction_band_meV": [801, 403, 0, -419, -836], "mean_distance_from_Sc_to_its_5_nearest_O_Å": [2.052, 2.057, 2.062, 2.071, 2.08], "mean_distance_from_an_empty_site_of_O_to_its_neighbours_Å": [2.199, 2.212, 2.225, 2.239, 2.253]}, "charge_+1": {"plane": ["(0 1 0)", "(0 1 0)", null, "(0 0 1)", "(0 0 1)"], "change_in_formation_energy_meV": [208, 107, 0, -76, -156], "the_same_at_the_conduction_band_meV": [445, 224, 0, -239, -478], "mean_distance_from_Sc_to_its_5_nearest_O_Å": [2.067, 2.077, 2.087, 2.092, 2.097], "mean_distance_from_an_empty_site_of_O_to_its_neighbours_Å": [2.115, 2.128, 2.141, 2.153, 2.166]}, "charge_0": {"plane": ["(1 0 0)", "(1 0 0)", null, "(0 1 0)", "(0 1 0)"], "change_in_formation_energy_meV": [134, 68, 0, -133, -264], "mean_distance_from_Sc_to_its_5_nearest_O_Å": [2.169, 2.175, 2.182, 2.194, 2.206], "mean_distance_from_an_empty_site_of_O_to_its_neighbours_Å": [2.08, 2.093, 2.105, 2.119, 2.132]}, "(+2/+1)_above_the_valence_band_eV": [3.05, 3.106, 3.169, 3.186, 3.204], "(+1/0)_above_the_valence_band_eV": [5.636, 5.67, 5.709, 5.653, 5.601]}, "uniaxial_stress_along_[1 1 0]_unless_another_is_named": {"strain_%": [-1.0, 0.0, 1.0], "stress_GPa": [-3.36, 0.0, 3.15], "volume_change_per_unit_strain": 0.65, "band_gap_eV": [6.59, 6.554, 6.438], "rise_of_the_valence_top_beyond_its_mean_slope_meV": [33, 0, 45], "charge_+2": {"direction": ["[1 0 -1]", null, "[1 1 0]"], "change_in_formation_energy_meV": [118, 0, 31], "the_same_at_the_conduction_band_meV": [189, 0, -202], "mean_distance_from_Sc_to_its_5_nearest_O_Å": [2.06, 2.062, 2.067], "mean_distance_from_an_empty_site_of_O_to_its_neighbours_Å": [2.219, 2.225, 2.232]}, "charge_+1": {"direction": ["[1 0 -1]", null, "[1 1 0]"], "change_in_formation_energy_meV": [70, 0, 1], "the_same_at_the_conduction_band_meV": [105, 0, -115], "mean_distance_from_Sc_to_its_5_nearest_O_Å": [2.083, 2.087, 2.09], "mean_distance_from_an_empty_site_of_O_to_its_neighbours_Å": [2.134, 2.141, 2.147]}, "charge_0": {"direction": ["[0 1 1]", null, "[1 0 -1]"], "change_in_formation_energy_meV": [32, 0, -65], "mean_distance_from_Sc_to_its_5_nearest_O_Å": [2.179, 2.182, 2.188], "mean_distance_from_an_empty_site_of_O_to_its_neighbours_Å": [2.1, 2.105, 2.112]}, "(+2/+1)_above_the_valence_band_eV": [3.121, 3.169, 3.139], "(+1/0)_above_the_valence_band_eV": [5.671, 5.709, 5.643]}}, "run_times": ["HSE06 relaxation and search for lower states of the perfect supercell, in the DFT code (160 atoms): 27 s on one H100.", "HSE06 relaxation and search for lower states, in the DFT code, 3 runs (159 atoms): 26 to 40 s each on one H100.", "HSE06 relaxations and searches for lower states under strain of the perfect supercell, in the DFT code, 2 runs (160 atoms): 40 to 42 s each on one H100.", "HSE06 relaxations and searches for lower states under strain of the perfect supercell, in the DFT code, 5 runs (160 atoms): 38 to 85 s each on one H200.", "HSE06 relaxations and searches for lower states under strain, in the DFT code, 3 runs (159 atoms): 138 to 270 s each on one H100.", "DD-r²SCAN relaxation and search for lower states of the perfect supercell, in the DFT code (160 atoms): 33 s on one H200.", "DD-r²SCAN relaxation and search for lower states, in the DFT code, 3 runs (159 atoms): 35 to 72 s each on one H100.", "r²SCAN relaxation and search for lower states of the perfect supercell, in the DFT code (160 atoms): 104 s on 8 vCPUs (AMD EPYC).", "r²SCAN relaxation and search for lower states, in the DFT code, 3 runs (159 atoms): 282 to 547 s each on 8 vCPUs (AMD EPYC 9755)."]}